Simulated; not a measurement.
{"material": "Cmcm YGe₃(010) on R-3 ZnPtF₆(11-20)", "family": "metals on semiconductors and insulators", "design": {"substrate": "ZnPtF6", "film": "YGe3", "fit": 1}, "method": "One abrupt interface between two stoichiometric slabs in vacuum, at 0 K, with the film strained to the substrate. Indices are on the axes of each space group's standard setting. Each crystal was relaxed beforehand in r²SCAN+rVV10 in VASP. The learned potential PET-MAD ranked its faces and endings, and with D3 chose the arrangement, and but for magnetic metals and some other magnets set the film's thinning and inner displacements and each slab's far face, which DFT holds as they are. r²SCAN+rVV10 in our DFT code (PAW, 480 eV, dipole correction) relaxed up to 6 Å on each side of the interface, and the same atoms of each slab alone, for up to three pairs of endings. The values are those of the pair with the highest work of separation less the cost of its two cuts, which is the potential's less what the bare slabs gain in DFT. Band edges are those of the unstrained bulk crystals in HSE06, plus any spin–orbit shift from r²SCAN in VASP, lined up by the atoms' potentials in each slab's middle, and followed to the interface along any field there.", "check_against_measurements": {"summary": "The barriers were compared with published measurements on 249 pairs, whatever face was measured and with a pair's two barriers related by its measured gap, and were 0.45 eV off for electrons and 0.53 for holes (root mean square), with the largest misses on wide gaps. Their differences between two substrates under one metal beat predicting none, though for electrons only narrowly without the gaps of over 5 eV, but those between two metals on one substrate didn't: they were 0.44 eV off against 0.38, though 70% of those measured at 0.2 eV or more had the right sign. The works were compared with those of 62 pairs, mostly from liquid drops on ceramics or glass and then raised by 28% (the median by which the solid metals' calculated surface energies exceed their liquids' measured surface tensions), and were 0.76 J/m² too high on average, most of all on nitrides, SiC and diamond, and their differences were worse than predicting none (1.04 against 0.54 J/m²). The dipole is unchecked. Where two metals' barriers were calculated to differ by 0.65 eV or more, the measured difference was typically a third of that, so a ranking of metals is the calculation's, and may not hold in real contacts. The 25 electron barriers that were calculated at 0.6 eV or less, with 1.5 eV or more for holes, were 0.5 eV too low on average. About a fifth of the library was added after this comparison: most of its magnets, ordered alloys and semimetals, every crystal of over 24 atoms, and those with Pr, Nd or a noble gas. Eleven electron barriers with those metals, seven of them Cr's, were then 0.77 eV off, or 0.43 without Cr on BN, which was 2.2 eV too low. Three more were stopped unfinished.", "properties": {"electron barrier": {"bar": "missed, with an error in a change of substrate of 0.63 eV, against a bar of 0.40 and 1.31 for predicting no change", "least_change_taken_as_resolved": "0.65 eV"}, "hole barrier": {"bar": "missed, with an error in a change of substrate of 0.80 eV, against a bar of 0.40 and 1.71 for predicting no change", "least_change_taken_as_resolved": "0.8 eV"}}, "failed": {"a barrier's change between two metals on one substrate": "an error of 0.44 eV, against a bar of 0.40 and 0.38 for predicting no change", "work of separation": "an error in a change of 1.04 J/m², against a bar of 0.45 and 0.54 for predicting no change"}}, "known_limit": "Against measurements of liquid metals on crystals with a gap, this method's works of separation did worse than predicting no change. They are those of ideal, clean faces, and can be many times the measured ones, above all on diamond, SiC and nitrides. Our DFT code often warns that a k-mesh, which is shifted off Γ, lacks the crystal's symmetry. For 107 bulk crystals with that warning, the HSE06 gaps were within 0.1 eV of VASP's. Its effect on the slabs is untested.", "warnings": ["Nothing tests how far the two crystals would react in time, or whether this interface could be grown. Other faces, endings or oxygen contents can give very different values."], "caution": "Some of these results are doubtful; see the notes after them.", "substrate": {"formula": "ZnPtF6", "space_group": "R-3", "lattice_lengths_A": [4.885, 4.885, 13.763], "face": "(11-20)", "cells_in_the_ending": 1, "outer_planes_before_relaxing": "F, F₂ at 0.8 Å, ZnPt at 1.6 Å, F₃ at 2.4 Å (the cut goes through a plane of F₃, and leaves it partly filled, with F)", "on_the_relaxed_bare_face": "each element's outermost atom lies at a depth of 0.0 Å for F, 1.5 Å for Pt and 1.9 Å for Zn", "hse06_gap_eV": 4.27, "r2scan_rvv10_gap_without_spin_orbit_coupling_eV": 2.73, "spin_orbit_coupling_included": true, "bare_ionisation_energy_eV": 10.27, "bare_electron_affinity_eV": 6.0}, "film": {"formula": "YGe3", "space_group": "Cmcm", "lattice_lengths_A": [3.998, 21.045, 3.886], "face": "(010)", "cells_in_the_ending": 1, "outer_planes_before_relaxing": "Y, Ge at 1.0 Å, Ge at 2.6 Å", "on_the_relaxed_bare_face": "each element's outermost atom lies at a depth of 0.0 Å for Y and 0.6 Å for Ge", "note": "The lattice lengths are the unstrained crystal's, and the bare levels the strained film's.", "bare_work_function_eV": 2.74}, "fit": "5 cells of YGe₃(010) on 2 of ZnPtF₆(11-20), with [101] along [1-10-1], in 77.6 Å² and 208 atoms; the film is strained by +3.8% and −3.7% in the plane and +0.3% along its normal", "values": {"electron_barrier_eV": 0.59, "hole_barrier_eV": 3.68, "work_of_separation_J_per_m2": 5.67, "shortest_distance_across_A": 2.11, "interface_dipole_eV": -3.85}, "standard_errors": {}, "definitions": {"electron_barrier_eV": "The substrate's conduction edge less the Fermi level.", "hole_barrier_eV": "The Fermi level less the substrate's valence edge.", "work_of_separation_J_per_m2": "The energy to part the interface into two relaxed slabs, with the film still strained.", "shortest_distance_across_A": "The shortest distance between an atom of the substrate and one of the film.", "interface_dipole_eV": "How far joining raises the film's levels against the substrate's, from where a common vacuum level puts them."}, "search": ["the learned potential PET-MAD, with D3's dispersion, relaxed 30 placings of 3 pairs of endings, and has a work of separation of 4.50 J/m² for this one", "ZnPtF₆ ends, before relaxing and in one cell of its face, in F, F₂ at 0.8 Å, ZnPt at 1.6 Å, F₃ at 2.4 Å (the cut goes through a plane of F₃, and leaves it partly filled, with F)", "YGe₃ ends, before relaxing and in one cell of its face, in Y, Ge at 1.0 Å, Ge at 2.6 Å"], "other_endings": [], "bonding": "shortest distance across 2.11 Å (Y–F, the film's atom first); contacts within 1.17 times their covalent radii and 0.7 Å of both atoms' shortest: Y–F 27.1 per nm² at 2.11–2.65 Å, Y–Pt 1.3 per nm² at 2.83 Å", "structure": {"cell_A": [[5.385, 0.0, 0.0], [1.909, 14.415, 0.0], [0.0, 0.0, 53.76]], "symbols": "F F F Zn Pt F F F F F F Zn Pt F F F F F F Zn Pt F F F F F F Zn Pt F F F F F F Zn Pt F F F F F F Zn Pt F F F F F F Zn Pt F F F F F F Zn Pt F F F F F F Zn Pt F F F F F F Zn Pt F F F F F F Zn Pt F F F F F F Zn Pt F F F F F F Zn Pt F F F F F F Zn Pt F F F F F F Zn Pt F F F F F F Zn Pt F F F Ge Ge Ge Ge Y Ge Ge Y Ge Ge Ge Ge Y Ge Ge Y Ge Ge Ge Ge Y Ge Ge Y Ge Ge Ge Ge Y Ge Ge Y Ge Ge Ge Ge Y Ge Ge Y Ge Ge Ge Ge Y Ge Ge Y Ge Ge Ge Ge Y Ge Ge Y Ge Ge Ge Ge Y Ge Ge Y Ge Ge Ge Ge Y Ge Ge Y Ge Ge Ge Ge Y Ge Ge Y", "substrate_atoms": 128, "positions_from_the_learned_potential_A": [[2.68, 6.71, 6.66], [5.25, 6.69, 7.37], [2.89, 1.88, 7.55], [3.26, 3.47, 8.56], [3.64, 7.22, 8.2], [3.43, 5.37, 8.83], [1.02, 0.59, 9.1], [5.08, 3.05, 9.09], [3.68, 0.59, 9.83], [2.21, 2.99, 10.09], [0.82, 5.34, 9.97], [6.34, 7.23, 10.71], [0.5, 3.6, 10.79], [5.58, 1.85, 11.57], [4.17, 4.18, 11.49], [2.67, 6.63, 11.61], [1.39, 4.18, 12.41], [5.32, 6.64, 12.36], [2.93, 1.77, 12.41], [3.17, 3.6, 13.19], [3.65, 7.21, 13.19], [3.4, 5.44, 13.98], [1.01, 0.58, 13.99], [4.89, 3.01, 14.04], [3.66, 0.59, 14.78], [2.16, 3.03, 14.83], [0.72, 5.37, 14.84], [0.95, 7.21, 15.63], [0.48, 3.6, 15.63], [5.62, 1.84, 16.42], [4.18, 4.18, 16.43], [2.68, 6.62, 16.48], [1.45, 4.2, 17.22], [5.33, 6.63, 17.27], [2.94, 1.77, 17.28], [3.17, 3.6, 18.07], [3.65, 7.21, 18.07], [3.4, 5.44, 18.86], [1.01, 0.58, 18.87], [4.89, 3.01, 18.93], [3.66, 0.59, 19.66], [2.16, 3.03, 19.72], [0.72, 5.37, 19.72], [0.95, 7.21, 20.51], [0.48, 3.6, 20.51], [5.61, 1.83, 21.35], [4.18, 4.22, 21.31], [2.71, 6.61, 21.47], [1.34, 4.16, 22.23], [5.43, 6.66, 22.22], [3.02, 1.79, 22.33], [3.11, 3.64, 22.81], [3.74, 7.11, 23.03], [3.52, 5.29, 23.75], [0.9, 0.65, 23.71], [4.6, 3.04, 24.57], [3.4, 0.58, 24.77], [1.93, 3.83, 25.12], [6.29, 8.54, 26.69], [5.21, 1.24, 25.13], [5.51, 4.54, 25.6], [1.23, 2.14, 26.8], [3.85, 5.44, 26.48], [1.12, 5.93, 26.66], [3.64, 13.92, 6.66], [6.21, 13.9, 7.37], [3.84, 9.09, 7.55], [4.22, 10.68, 8.56], [2.69, 0.01, 8.2], [4.38, 12.57, 8.83], [1.97, 7.79, 9.1], [6.03, 10.26, 9.09], [4.64, 7.79, 9.83], [3.16, 10.19, 10.09], [1.77, 12.54, 9.97], [5.38, 0.02, 10.71], [1.45, 10.81, 10.79], [6.53, 9.06, 11.57], [5.12, 11.39, 11.49], [3.62, 13.83, 11.61], [2.34, 11.39, 12.41], [6.28, 13.84, 12.36], [3.88, 8.98, 12.41], [4.12, 10.81, 13.19], [4.6, 14.42, 13.19], [4.36, 12.65, 13.98], [1.96, 7.78, 13.99], [5.85, 10.22, 14.04], [4.62, 7.8, 14.78], [3.12, 10.23, 14.83], [1.68, 12.58, 14.84], [1.91, 14.42, 15.63], [1.43, 10.81, 15.63], [6.57, 9.04, 16.42], [5.13, 11.39, 16.43], [3.63, 13.82, 16.48], [2.4, 11.4, 17.22], [6.29, 13.84, 17.27], [3.89, 8.98, 17.28], [4.12, 10.81, 18.07], [4.6, 14.42, 18.07], [4.36, 12.65, 18.86], [1.96, 7.78, 18.87], [5.85, 10.22, 18.93], [4.62, 7.8, 19.66], [3.12, 10.23, 19.72], [1.68, 12.58, 19.72], [1.91, 14.42, 20.51], [1.43, 10.81, 20.51], [1.22, 9.04, 21.4], [5.12, 11.41, 21.33], [3.67, 13.84, 21.39], [2.31, 11.44, 22.17], [6.26, 13.83, 22.31], [4.01, 8.94, 22.37], [4.04, 10.88, 22.83], [4.54, 14.41, 23.02], [4.16, 12.65, 23.81], [2.04, 7.4, 24.01], [5.74, 10.57, 24.12], [4.77, 7.59, 24.68], [3.01, 10.11, 24.49], [5.27, 0.05, 26.63], [6.33, 8.77, 24.64], [1.73, 11.23, 25.46], [3.59, 8.5, 26.95], [5.72, 12.29, 26.39], [3.19, 11.56, 26.81], [3.93, 2.43, 47.1], [3.78, 5.6, 47.06], [3.83, 2.75, 44.64], [3.7, 5.33, 44.58], [5.22, 4.03, 42.32], [2.53, 4.03, 41.35], [3.8, 5.47, 39.75], [3.96, 2.58, 38.78], [2.53, 4.02, 36.54], [5.23, 4.02, 36.48], [2.53, 4.03, 34.07], [5.22, 4.03, 34.01], [3.76, 5.47, 31.75], [3.99, 2.62, 30.84], [5.08, 4.06, 29.12], [5.47, 1.14, 28.47], [1.08, 5.32, 47.1], [6.32, 8.48, 47.06], [0.98, 5.63, 44.64], [6.24, 8.21, 44.58], [2.37, 6.91, 42.32], [5.07, 6.91, 41.35], [6.34, 8.35, 39.75], [1.11, 5.47, 38.78], [5.07, 6.91, 36.54], [2.38, 6.91, 36.48], [5.06, 6.91, 34.07], [2.37, 6.91, 34.01], [6.32, 8.34, 31.76], [1.05, 5.42, 30.73], [2.3, 6.88, 29.25], [2.25, 4.02, 27.48], [6.16, 11.08, 47.1], [6.01, 14.25, 47.06], [6.05, 11.4, 44.64], [5.92, 13.97, 44.58], [2.06, 12.68, 42.32], [4.75, 12.68, 41.35], [6.02, 14.12, 39.75], [6.18, 11.23, 38.78], [4.76, 12.67, 36.54], [2.06, 12.67, 36.48], [4.75, 12.68, 34.07], [2.06, 12.68, 34.01], [6.04, 14.13, 31.82], [6.18, 11.25, 30.97], [2.04, 12.67, 29.37], [2.26, 9.78, 28.11], [3.62, 8.2, 47.1], [3.47, 11.37, 47.06], [3.51, 8.51, 44.64], [3.39, 11.09, 44.58], [4.91, 9.79, 42.32], [2.22, 9.79, 41.35], [3.49, 11.23, 39.75], [3.64, 8.35, 38.78], [2.22, 9.79, 36.54], [4.91, 9.79, 36.48], [2.21, 9.8, 34.07], [4.91, 9.8, 34.01], [3.48, 11.22, 31.81], [3.63, 8.36, 30.73], [4.96, 9.91, 29.29], [4.95, 7.12, 27.92], [3.31, 13.97, 47.1], [1.25, 2.72, 47.06], [3.2, 14.28, 44.64], [1.17, 2.44, 44.58], [2.69, 1.14, 42.32], [5.38, 1.15, 41.35], [1.26, 2.58, 39.75], [3.33, 14.12, 38.78], [5.38, 1.14, 36.54], [2.69, 1.14, 36.48], [5.38, 1.15, 34.07], [2.69, 1.15, 34.01], [1.29, 2.6, 31.78], [3.37, 14.12, 30.9], [2.76, 1.13, 29.27], [4.74, 12.64, 28.29]], "relaxed_positions_A": [[2.68, 6.71, 6.66], [5.25, 6.69, 7.37], [2.89, 1.88, 7.55], [3.26, 3.47, 8.56], [3.64, 7.22, 8.2], [3.43, 5.37, 8.83], [1.02, 0.59, 9.1], [5.08, 3.05, 9.09], [3.68, 0.59, 9.83], [2.21, 2.99, 10.09], [0.82, 5.34, 9.97], [6.34, 7.23, 10.71], [0.5, 3.6, 10.79], [5.58, 1.85, 11.57], [4.17, 4.18, 11.49], [2.67, 6.63, 11.61], [1.39, 4.18, 12.41], [5.32, 6.64, 12.36], [2.93, 1.77, 12.41], [3.17, 3.6, 13.19], [3.65, 7.21, 13.19], [3.4, 5.44, 13.98], [1.01, 0.58, 13.99], [4.89, 3.01, 14.04], [3.66, 0.59, 14.78], [2.16, 3.03, 14.83], [0.72, 5.37, 14.84], [0.95, 7.21, 15.63], [0.48, 3.6, 15.63], [5.62, 1.84, 16.42], [4.18, 4.18, 16.43], [2.68, 6.62, 16.48], [1.45, 4.2, 17.22], [5.33, 6.63, 17.27], [2.94, 1.77, 17.28], [3.17, 3.6, 18.07], [3.65, 7.21, 18.07], [3.4, 5.44, 18.86], [1.01, 0.58, 18.87], [4.89, 3.01, 18.93], [3.66, 0.59, 19.66], [2.16, 3.03, 19.72], [0.72, 5.37, 19.72], [0.95, 7.21, 20.51], [0.48, 3.6, 20.51], [5.62, 1.84, 21.28], [4.15, 4.24, 21.18], [2.65, 6.61, 21.48], [1.43, 4.26, 22.09], [5.36, 6.66, 22.19], [2.93, 1.77, 22.19], [3.16, 3.77, 22.79], [3.65, 6.64, 23.17], [2.53, 3.03, 24.49], [1.02, 0.5, 23.88], [4.95, 3.1, 23.4], [3.8, 0.58, 24.66], [1.16, 1.35, 26.56], [6.33, 8.53, 26.31], [5.37, 1.72, 24.97], [5.34, 4.2, 25.01], [1.31, 3.2, 28.29], [3.21, 5.64, 26.9], [0.6, 5.25, 26.63], [3.64, 13.92, 6.66], [6.21, 13.9, 7.37], [3.84, 9.09, 7.55], [4.22, 10.68, 8.56], [2.69, 0.01, 8.2], [4.38, 12.57, 8.83], [1.97, 7.79, 9.1], [6.03, 10.26, 9.09], [4.64, 7.79, 9.83], [3.16, 10.19, 10.09], [1.77, 12.54, 9.97], [5.38, 0.02, 10.71], [1.45, 10.81, 10.79], [6.53, 9.06, 11.57], [5.12, 11.39, 11.49], [3.62, 13.83, 11.61], [2.34, 11.39, 12.41], [6.28, 13.84, 12.36], [3.88, 8.98, 12.41], [4.12, 10.81, 13.19], [4.6, 14.42, 13.19], [4.36, 12.65, 13.98], [1.96, 7.78, 13.99], [5.85, 10.22, 14.04], [4.62, 7.8, 14.78], [3.12, 10.23, 14.83], [1.68, 12.58, 14.84], [1.91, 14.42, 15.63], [1.43, 10.81, 15.63], [6.57, 9.04, 16.42], [5.13, 11.39, 16.43], [3.63, 13.82, 16.48], [2.4, 11.4, 17.22], [6.29, 13.84, 17.27], [3.89, 8.98, 17.28], [4.12, 10.81, 18.07], [4.6, 14.42, 18.07], [4.36, 12.65, 18.86], [1.96, 7.78, 18.87], [5.85, 10.22, 18.93], [4.62, 7.8, 19.66], [3.12, 10.23, 19.72], [1.68, 12.58, 19.72], [1.91, 14.42, 20.51], [1.43, 10.81, 20.51], [1.17, 9.04, 21.33], [5.13, 11.34, 21.34], [3.61, 13.85, 21.43], [2.39, 11.44, 22.09], [6.31, 13.87, 22.17], [3.02, 9.3, 23.53], [4.07, 10.85, 22.99], [4.64, 14.44, 23.02], [4.41, 12.65, 23.82], [1.97, 6.81, 24.24], [5.52, 9.97, 23.89], [4.72, 6.93, 24.87], [2.11, 10.88, 25.55], [4.01, 2.44, 27.31], [6.77, 8.66, 24.27], [1.42, 12.54, 26.42], [3.5, 8.67, 26.61], [6.11, 14.25, 27.27], [4.05, 11.02, 27.86], [4.12, 2.55, 47.68], [3.97, 5.71, 47.64], [4.01, 2.86, 45.22], [3.89, 5.44, 45.15], [5.41, 4.14, 42.9], [2.71, 4.14, 41.92], [3.98, 5.58, 40.33], [4.14, 2.7, 39.36], [2.72, 4.14, 37.12], [5.41, 4.14, 37.06], [2.71, 4.14, 34.65], [5.41, 4.14, 34.59], [3.89, 5.65, 32.4], [4.2, 2.74, 31.14], [5.0, 4.64, 29.71], [5.48, 1.35, 28.52], [1.27, 5.43, 47.68], [6.5, 8.6, 47.64], [1.16, 5.74, 45.22], [6.42, 8.32, 45.15], [2.56, 7.02, 42.9], [5.25, 7.02, 41.92], [6.52, 8.46, 40.33], [1.29, 5.58, 39.36], [5.25, 7.02, 37.12], [2.56, 7.02, 37.06], [5.25, 7.03, 34.65], [2.56, 7.03, 34.59], [6.57, 8.43, 32.38], [1.28, 5.55, 31.21], [2.3, 7.31, 29.69], [2.42, 3.68, 26.5], [6.34, 11.19, 47.68], [6.19, 14.36, 47.64], [6.23, 11.51, 45.22], [6.11, 14.09, 45.15], [2.24, 12.79, 42.9], [4.94, 12.79, 41.92], [6.21, 14.23, 40.33], [6.36, 11.35, 39.36], [4.94, 12.79, 37.12], [2.25, 12.79, 37.06], [4.94, 12.79, 34.65], [2.24, 12.79, 34.59], [6.23, 14.22, 32.37], [6.31, 11.2, 30.94], [2.27, 12.94, 29.82], [2.15, 10.05, 27.55], [3.81, 8.31, 47.68], [3.65, 11.48, 47.64], [3.7, 8.63, 45.22], [3.57, 11.2, 45.15], [5.09, 9.91, 42.9], [2.4, 9.91, 41.92], [3.67, 11.35, 40.33], [3.83, 8.46, 39.36], [2.41, 9.9, 37.12], [5.1, 9.9, 37.06], [2.4, 9.91, 34.65], [5.09, 9.91, 34.59], [3.64, 11.31, 32.31], [3.89, 8.46, 31.29], [5.62, 9.04, 29.63], [4.79, 7.08, 27.11], [3.49, 14.08, 47.68], [1.43, 2.83, 47.64], [3.38, 14.39, 45.22], [1.35, 2.56, 45.15], [2.87, 1.26, 42.9], [5.56, 1.26, 41.92], [1.45, 2.7, 40.33], [3.51, 14.23, 39.36], [5.57, 1.25, 37.12], [2.87, 1.25, 37.06], [5.56, 1.26, 34.65], [2.87, 1.26, 34.59], [1.48, 2.73, 32.31], [3.54, 14.18, 31.55], [2.81, 1.13, 29.92], [4.98, 12.82, 28.62]], "largest_force_eV_per_A": 0.065}, "notes_on_the_results": {"warnings": ["Alone, the slab of ZnPtF₆ has states deep in its gap, as a face that isn't fully reconstructed does. Its bare levels, the dipole and the work may therefore be far from a real surface's, and so may the line-up where the crystals hardly bond.", "The joined cell has rearranged, moving an atom of F in ZnPtF₆ by 5.2 Å and an atom of Y in YGe₃ by 2.4 Å, and another search could end elsewhere.", "The crystals have begun to react or mix, and the values include that. These atoms have lost at least half of their shortest bonds to their own crystal, and are bonded to the other: 6 F of ZnPtF₆ (from Pt to Y), 2 Pt of ZnPtF₆ (from F to Y), 4 F of ZnPtF₆ (from Zn to Y) and 3 Y of YGe₃ (from Ge to F)."]}, "run_times": ["structure search with the learned potential PET-MAD and D3 (208 atoms): 893 s on 16 vCPUs (AMD EPYC).", "r²SCAN+rVV10 potentials and edges of a bulk crystal in our DFT code (8 atoms): 7 s on 16 vCPUs (AMD EPYC).", "HSE06 band edges of a bulk crystal in our DFT code (8 atoms): 16 s on 16 vCPUs (Intel Xeon).", "r²SCAN+rVV10 relaxation of a slab in our DFT code, 3 runs (128 to 208 atoms): 1,202 to 3,993 s each on 16 vCPUs (AMD EPYC, Intel Xeon).", "r²SCAN+rVV10 single point of a slab in our DFT code (208 atoms): 287 s on 60 vCPUs (AMD EPYC).", "r²SCAN+rVV10 single point of a slab in our DFT code (128 atoms): 332 s on 16 vCPUs (AMD EPYC).", "r²SCAN+rVV10 relaxation of a slab in our DFT code (80 atoms): 314 s on 16 vCPUs (AMD EPYC).", "r²SCAN+rVV10 single point of a slab in our DFT code (80 atoms): 427 s on 16 vCPUs (AMD EPYC)."]}